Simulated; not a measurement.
{"material": "P2₁/c La₂Si₂O₇(001) on P4/nmm LaCuOS(001)", "family": "junctions of semiconductors and insulators", "design": {"substrate": "LaCuOS", "film": "La2Si2O7", "fit": 1}, "method": "One abrupt interface between two stoichiometric slabs in vacuum, at 0 K, with the film strained to the substrate. Indices are on the axes of each space group's standard setting. Each crystal was relaxed beforehand in r²SCAN+rVV10 in VASP. The learned potential PET-MAD ranked its faces and endings, and with D3 chose the arrangement, and but for magnetic metals and some other magnets set the film's thinning and inner displacements and each slab's far face, which DFT holds as they are. r²SCAN+rVV10 in our DFT code (PAW, 480 eV, dipole correction) relaxed up to 6 Å on each side of the interface, and the same atoms of each slab alone, for up to three pairs of endings. The values are those of the pair with the highest work of separation less the cost of its two cuts, which is the potential's less what the bare slabs gain in DFT. Band edges are those of the unstrained bulk crystals in HSE06, plus any spin–orbit shift from r²SCAN in VASP, lined up by the atoms' potentials in each slab's middle, and followed to the interface along any field there.", "check_against_measurements": {"summary": "The valence offsets were compared with published measurements on 103 pairs, whatever face was measured, and the conduction offsets on 40, many of them derived from measured gaps. They were 0.91 and 0.93 eV off (root mean square). Half of the valence offsets were within 0.38 eV, but 19 missed by over 1 eV, and the worst by 3.9 eV. Sorted afterwards, those with a face that is said to be made neutral by a partly filled plane, or with a warning of a field, did no better than predicting no change, and those with a gap of over 6 eV were about 1.2 eV off. The work and the dipole are unchecked. About a fifth of the library was added after this comparison: most of its magnets, ordered alloys and semimetals, every crystal of over 24 atoms, and those with Pr, Nd or a noble gas.", "properties": {"valence offset": {"bar": "missed, with a mean error in a change of 0.92 eV, against a bar of 0.35 and 1.76 for predicting no change", "least_change_taken_as_resolved": "0.95 eV"}, "conduction offset": {"bar": "missed, with a mean error in a change of 0.70 eV, against a bar of 0.35 and 1.42 for predicting no change", "least_change_taken_as_resolved": "0.95 eV"}}}, "warnings": ["Only those faces of La₂Si₂O₇ that have small cells were tried, so it may have one of lower energy.", "Nothing tests how far the two crystals would react in time, or whether this interface could be grown. Other faces, endings or oxygen contents can give very different values."], "caution": "Some of these results are doubtful; see the notes after them.", "substrate": {"formula": "LaCuOS", "space_group": "P4/nmm", "lattice_lengths_A": [3.965, 3.965, 8.464], "face": "(001)", "cells_in_the_ending": 1, "outer_planes_before_relaxing": "Cu, S at 1.3 Å, La at 3.0 Å (the cut goes through a plane of Cu₂, and leaves it partly filled, with Cu)", "on_the_relaxed_bare_face": "each element's outermost atom lies at a depth of 0.0 Å for Cu, 0.3 Å for S, 2.6 Å for La and 3.9 Å for O", "hse06_gap_eV": 2.86, "r2scan_rvv10_gap_without_spin_orbit_coupling_eV": 1.91, "spin_orbit_coupling_included": true, "bare_ionisation_energy_eV": 5.3, "bare_electron_affinity_eV": 2.44}, "film": {"formula": "La2Si2O7", "space_group": "P2_1/c", "lattice_lengths_A": [5.424, 8.746, 14.177], "face": "(001)", "cells_in_the_ending": 1, "outer_planes_before_relaxing": "LaO₂, SiO at 0.9 Å, LaO₂ at 2.1 Å, O₂ at 2.4 Å", "on_the_relaxed_bare_face": "each element's outermost atom lies at a depth of 0.0 Å for O, 0.6 Å for La and 0.8 Å for Si", "note": "The lattice lengths are the unstrained crystal's, and the bare levels the strained film's.", "hse06_gap_eV": 6.95, "r2scan_rvv10_gap_without_spin_orbit_coupling_eV": 5.57, "spin_orbit_coupling_included": true, "bare_ionisation_energy_eV": 7.3, "bare_electron_affinity_eV": 0.35}, "fit": "2 cells of La₂Si₂O₇(001) on 6 of LaCuOS(001), with [100] along [110], in 94.3 Å² and 276 atoms; the film is strained by +3.4% and −3.8% in the plane and +0.7% along its normal", "values": {"valence_offset_eV": -2.94, "conduction_offset_eV": 1.15, "work_of_separation_J_per_m2": 1.02, "shortest_distance_across_A": 1.89, "interface_dipole_eV": -0.93, "alignment": "straddling (type I), with the lower conduction edge in LaCuOS and the higher valence edge in LaCuOS"}, "standard_errors": {}, "definitions": {"valence_offset_eV": "The film's valence edge less the substrate's.", "conduction_offset_eV": "The film's conduction edge less the substrate's.", "work_of_separation_J_per_m2": "The energy to part the interface into two relaxed slabs, with the film still strained.", "shortest_distance_across_A": "The shortest distance between an atom of the substrate and one of the film.", "interface_dipole_eV": "How far joining raises the film's levels against the substrate's, from where a common vacuum level puts them."}, "search": ["the learned potential PET-MAD, with D3's dispersion, relaxed 32 placings of 2 pairs of endings, and has a work of separation of 1.05 J/m² for this one", "LaCuOS ends, before relaxing and in one cell of its face, in Cu, S at 1.3 Å, La at 3.0 Å (the cut goes through a plane of Cu₂, and leaves it partly filled, with Cu)", "La₂Si₂O₇ ends, before relaxing and in one cell of its face, in LaO₂, SiO at 0.9 Å, LaO₂ at 2.1 Å, O₂ at 2.4 Å"], "other_endings": ["in the same DFT with La₂Si₂O₇ ending in LaO, O at 0.4 Å, SiO at 1.2 Å, LaO₂ at 2.4 Å, which ranks 0.26 J/m² behind: valence offset −2.52 eV, conduction offset +1.57 eV, dipole −1.44 eV and work of separation 0.81 J/m², with a bare ionisation energy of 6.37 eV for La₂Si₂O₇ and O–Cu nearest across (its joined cell's furthest atom, of Cu, moved 1.01 Å; less sure, for a rearranged bare slab)"], "bonding": "shortest distance across 1.89 Å (O–Cu, the film's atom first); contacts within 1.17 times their covalent radii and 0.7 Å of both atoms' shortest: O–Cu 5.3 per nm² at 1.89–2.15 Å, Si–Cu 1.1 per nm² at 2.61 Å, La–S 4.2 per nm² at 3.02–3.24 Å", "structure": {"cell_A": [[3.965, 3.965, 0.0], [-11.894, 11.894, 0.0], [0.0, 0.0, 60.48]], "symbols": "Cu S La O O La S Cu Cu S La O O La S Cu Cu S La O O La S Cu Cu S La O O La S Cu Cu S La O O La S Cu Cu S La O O La S Cu Cu S La O O La S Cu Cu S La O O La S Cu Cu S La O O La S Cu Cu S La O O La S Cu Cu S La O O La S Cu Cu S La O O La S Cu Cu S La O O La S Cu Cu S La O O La S Cu Cu S La O O La S Cu Cu S La O O La S Cu Cu S La O O La S Cu Cu S La O O La S Cu O O La Si O O La O O O Si Si O O O La O O Si La O O O O La Si O O La O O O Si Si O O O La O O Si La O O O O La Si O O La O O O Si Si O O O La O O Si La O O O O La Si O O La O O O Si Si O O O La O O Si La O O O O La Si O O La O O O Si Si O O O La O O Si La O O O O La Si O O La O O O Si Si O O O La O O Si La O O", "substrate_atoms": 144, "positions_from_the_learned_potential_A": [[-3.97, 11.88, 7.53], [-7.93, 9.9, 8.31], [-5.94, 7.93, 10.06], [-7.93, 7.93, 11.3], [-5.95, 9.91, 11.32], [-7.93, 9.91, 12.58], [-5.95, 7.93, 14.17], [-7.93, 7.93, 15.52], [-5.95, 9.91, 15.52], [-7.93, 9.91, 16.87], [-5.95, 7.93, 18.49], [-7.93, 7.93, 19.75], [-5.95, 9.91, 19.75], [-7.93, 9.91, 21.02], [-5.95, 7.93, 22.64], [-7.93, 7.93, 23.99], [-5.95, 9.91, 23.99], [-7.93, 9.91, 25.33], [-5.93, 7.95, 26.92], [-7.89, 7.97, 28.18], [-5.93, 9.94, 28.2], [-7.89, 9.96, 29.51], [-5.8, 7.89, 31.13], [-5.49, 9.94, 32.08], [-7.94, 11.88, 7.53], [-7.93, 13.87, 8.31], [-5.94, 11.89, 10.06], [-7.93, 11.89, 11.3], [-9.91, 9.91, 11.32], [-7.93, 13.88, 12.58], [-5.95, 11.89, 14.17], [-7.93, 11.89, 15.52], [-5.95, 13.88, 15.52], [-7.93, 13.88, 16.87], [-5.95, 11.89, 18.49], [-7.93, 11.89, 19.75], [-5.95, 13.88, 19.75], [-7.93, 13.88, 21.02], [-5.95, 11.89, 22.64], [-7.93, 11.89, 23.99], [-5.95, 13.88, 23.99], [-7.93, 13.88, 25.33], [-5.94, 11.95, 26.99], [-7.91, 11.93, 28.27], [-9.89, 9.95, 28.29], [-7.94, 13.92, 29.56], [-5.72, 11.92, 31.0], [-7.75, 7.98, 32.14], [-0.01, 7.92, 7.53], [-3.96, 5.94, 8.31], [-1.98, 3.97, 10.06], [-3.96, 3.96, 11.3], [-1.98, 5.95, 11.32], [-3.96, 5.95, 12.58], [-1.98, 3.96, 14.17], [-3.96, 3.96, 15.52], [-1.98, 5.95, 15.52], [-3.96, 5.95, 16.87], [-1.98, 3.96, 18.49], [-3.96, 3.96, 19.75], [-1.98, 5.95, 19.75], [-3.96, 5.95, 21.02], [-1.98, 3.96, 22.64], [-3.96, 3.96, 23.99], [-1.98, 5.95, 23.99], [-3.96, 5.95, 25.33], [-2.0, 3.94, 26.93], [-0.04, 7.9, 28.17], [-2.0, 5.93, 28.2], [-3.97, 5.92, 29.42], [-2.31, 3.88, 30.96], [-1.99, 5.73, 32.02], [-3.97, 7.92, 7.53], [-3.96, 9.9, 8.31], [-1.98, 7.93, 10.06], [-3.96, 7.93, 11.3], [-5.95, 5.95, 11.32], [-3.96, 9.91, 12.58], [-1.98, 7.93, 14.17], [-3.96, 7.93, 15.52], [-5.95, 5.95, 15.52], [-3.96, 9.91, 16.87], [-1.98, 7.93, 18.49], [-3.96, 7.93, 19.75], [-5.95, 5.95, 19.75], [-3.96, 9.91, 21.02], [-1.98, 7.93, 22.64], [-3.96, 7.93, 23.99], [-5.95, 5.95, 23.99], [-3.96, 9.91, 25.33], [-1.99, 7.91, 26.91], [-3.95, 7.93, 28.2], [-5.94, 5.94, 28.18], [-3.94, 9.95, 29.4], [-2.17, 7.88, 31.66], [-2.06, 9.97, 32.19], [-7.94, 15.85, 7.53], [0.0, 1.97, 8.31], [-9.91, 11.89, 10.06], [-11.89, 11.89, 11.3], [-9.91, 13.88, 11.32], [0.0, 1.98, 12.58], [-9.91, 11.89, 14.17], [0.0, 0.0, 15.52], [1.98, 1.98, 15.52], [0.0, 1.98, 16.87], [-9.91, 11.89, 18.49], [0.0, 0.0, 19.75], [1.98, 1.98, 19.75], [0.0, 1.98, 21.02], [-9.91, 11.89, 22.64], [0.0, 0.0, 23.99], [1.98, 1.98, 23.99], [0.0, 1.98, 25.33], [-9.89, 11.9, 26.99], [-11.87, 11.88, 28.21], [-9.89, 13.86, 28.26], [-0.01, 1.96, 29.48], [-9.89, 11.93, 31.52], [1.6, 2.08, 32.22], [-0.01, 3.95, 7.53], [0.0, 5.94, 8.31], [1.98, 3.97, 10.06], [0.0, 3.96, 11.3], [-1.98, 1.98, 11.32], [0.0, 5.95, 12.58], [1.98, 3.96, 14.17], [0.0, 3.96, 15.52], [-1.98, 1.98, 15.52], [0.0, 5.95, 16.87], [1.98, 3.96, 18.49], [0.0, 3.96, 19.75], [-1.98, 1.98, 19.75], [0.0, 5.95, 21.02], [1.98, 3.96, 22.64], [0.0, 3.96, 23.99], [-1.98, 1.98, 23.99], [0.0, 5.95, 25.33], [1.99, 3.93, 26.96], [-0.02, 3.93, 28.16], [1.97, 5.92, 28.18], [-0.0, 5.88, 29.43], [1.98, 3.97, 30.98], [2.14, 5.79, 32.12], [-0.7, 2.74, 52.64], [1.78, 4.55, 52.95], [1.4, 2.49, 52.44], [1.9, 5.97, 52.18], [0.6, 6.91, 52.19], [-2.24, 5.52, 50.83], [-0.34, 8.2, 50.7], [-11.1, 12.67, 50.73], [2.15, 5.56, 50.56], [2.86, 2.96, 50.48], [3.27, 4.5, 50.05], [-1.81, 5.48, 49.29], [-1.34, 6.96, 48.8], [-0.75, 4.36, 48.8], [-3.26, 5.12, 48.54], [-9.9, 13.49, 48.54], [-0.42, 0.68, 48.47], [1.15, 3.31, 47.32], [-0.26, 4.07, 47.27], [-0.1, 7.8, 46.63], [0.14, 5.43, 46.47], [-1.37, 3.24, 46.41], [-8.49, 13.96, 46.32], [-10.67, 12.44, 46.29], [2.8, 4.76, 46.12], [-9.32, 12.84, 45.47], [-2.65, 5.47, 45.41], [-0.06, 7.04, 44.31], [-0.94, 4.64, 44.2], [1.53, 4.02, 44.1], [-9.58, 13.35, 43.95], [-0.26, 2.1, 43.81], [1.25, 2.54, 43.4], [0.1, 7.33, 42.74], [-2.35, 3.8, 42.32], [-0.96, 8.41, 42.18], [-0.18, 5.85, 42.04], [2.29, 5.23, 41.94], [1.41, 2.83, 41.82], [0.04, 0.44, 40.74], [-1.22, 8.92, 40.66], [-1.44, 5.1, 40.01], [-3.83, 5.36, 39.84], [-2.05, 7.81, 39.81], [-1.24, 2.67, 39.72], [1.22, 4.44, 39.67], [1.45, 2.06, 39.5], [1.61, 5.8, 38.86], [0.21, 6.57, 38.83], [-2.15, 5.23, 37.68], [-0.59, 8.29, 37.6], [0.61, 0.78, 37.59], [2.07, 5.54, 37.32], [2.65, 2.92, 37.3], [3.14, 4.41, 36.82], [-1.81, 5.36, 36.11], [-1.42, 6.89, 35.66], [-0.67, 4.29, 35.67], [-3.29, 5.13, 35.39], [-10.13, 13.43, 35.45], [-0.35, 0.42, 35.29], [0.9, 3.0, 33.91], [-0.47, 3.82, 34.09], [0.01, 7.46, 33.69], [-0.5, 5.25, 33.29], [-1.75, 2.87, 33.78], [-6.64, 8.69, 52.64], [-4.17, 10.5, 52.95], [-4.55, 8.44, 52.44], [-4.05, 11.92, 52.18], [-5.34, 12.86, 52.19], [-8.19, 11.47, 50.83], [-6.29, 14.15, 50.7], [-5.15, 6.73, 50.73], [-3.8, 11.5, 50.56], [-3.09, 8.91, 50.48], [-2.68, 10.45, 50.05], [-7.76, 11.42, 49.29], [-7.28, 12.91, 48.8], [-6.69, 10.3, 48.8], [-9.21, 11.07, 48.54], [-3.96, 7.55, 48.54], [-6.37, 6.62, 48.47], [-4.8, 9.25, 47.32], [-6.2, 10.02, 47.27], [-6.05, 13.75, 46.63], [-5.81, 11.38, 46.47], [-7.32, 9.18, 46.41], [-2.54, 8.01, 46.32], [-4.73, 6.5, 46.29], [-3.15, 10.71, 46.12], [-3.38, 6.89, 45.47], [-8.59, 11.41, 45.41], [-6.01, 12.99, 44.31], [-6.88, 10.59, 44.2], [-4.41, 9.96, 44.1], [-3.64, 7.4, 43.95], [-6.21, 8.05, 43.81], [-4.7, 8.49, 43.4], [-5.85, 13.27, 42.74], [-8.29, 9.74, 42.32], [-6.9, 14.36, 42.18], [-6.13, 11.79, 42.04], [-3.66, 11.17, 41.94], [-4.53, 8.78, 41.82], [-5.9, 6.39, 40.74], [-7.16, 14.87, 40.66], [-7.39, 11.05, 40.01], [-9.78, 11.3, 39.84], [-8.0, 13.76, 39.81], [-7.18, 8.62, 39.72], [-4.72, 10.38, 39.67], [-4.49, 8.01, 39.5], [-4.31, 11.72, 38.84], [-5.71, 12.49, 38.74], [-8.26, 11.4, 37.78], [-6.66, 14.2, 37.63], [-5.17, 6.76, 37.46], [-3.76, 11.43, 37.33], [-3.12, 8.87, 37.16], [-2.66, 10.39, 36.73], [-7.93, 11.34, 36.21], [-7.54, 12.86, 35.7], [-6.84, 10.16, 35.97], [-9.39, 11.0, 35.5], [-4.08, 7.61, 35.28], [-6.2, 6.46, 35.18], [-5.26, 9.17, 34.07], [-6.72, 9.79, 34.36], [-6.18, 13.37, 33.64], [-6.91, 11.21, 33.61], [-7.96, 8.81, 33.95]], "relaxed_positions_A": [[-3.97, 11.88, 7.53], [-7.93, 9.9, 8.31], [-5.94, 7.93, 10.06], [-7.93, 7.93, 11.3], [-5.95, 9.91, 11.32], [-7.93, 9.91, 12.58], [-5.95, 7.93, 14.17], [-7.93, 7.93, 15.52], [-5.95, 9.91, 15.52], [-7.93, 9.91, 16.87], [-5.95, 7.93, 18.49], [-7.93, 7.93, 19.75], [-5.95, 9.91, 19.75], [-7.93, 9.91, 21.02], [-5.95, 7.93, 22.64], [-7.93, 7.93, 23.99], [-5.95, 9.91, 23.99], [-7.93, 9.91, 25.33], [-5.93, 7.96, 26.92], [-7.9, 7.98, 28.17], [-5.94, 9.94, 28.19], [-7.9, 9.96, 29.5], [-5.84, 7.89, 31.16], [-5.46, 9.95, 32.09], [-7.94, 11.88, 7.53], [-7.93, 13.87, 8.31], [-5.94, 11.89, 10.06], [-7.93, 11.89, 11.3], [-9.91, 9.91, 11.32], [-7.93, 13.88, 12.58], [-5.95, 11.89, 14.17], [-7.93, 11.89, 15.52], [-5.95, 13.88, 15.52], [-7.93, 13.88, 16.87], [-5.95, 11.89, 18.49], [-7.93, 11.89, 19.75], [-5.95, 13.88, 19.75], [-7.93, 13.88, 21.02], [-5.95, 11.89, 22.64], [-7.93, 11.89, 23.99], [-5.95, 13.88, 23.99], [-7.93, 13.88, 25.33], [-5.95, 11.95, 26.97], [-7.92, 11.94, 28.26], [-9.9, 9.95, 28.28], [-7.94, 13.91, 29.57], [-5.73, 11.93, 31.0], [-7.8, 7.95, 32.2], [-0.01, 7.92, 7.53], [-3.96, 5.94, 8.31], [-1.98, 3.97, 10.06], [-3.96, 3.96, 11.3], [-1.98, 5.95, 11.32], [-3.96, 5.95, 12.58], [-1.98, 3.96, 14.17], [-3.96, 3.96, 15.52], [-1.98, 5.95, 15.52], [-3.96, 5.95, 16.87], [-1.98, 3.96, 18.49], [-3.96, 3.96, 19.75], [-1.98, 5.95, 19.75], [-3.96, 5.95, 21.02], [-1.98, 3.96, 22.64], [-3.96, 3.96, 23.99], [-1.98, 5.95, 23.99], [-3.96, 5.95, 25.33], [-2.01, 3.94, 26.95], [-0.06, 7.91, 28.19], [-2.01, 5.94, 28.21], [-3.98, 5.93, 29.45], [-2.38, 3.95, 30.99], [-2.0, 5.77, 32.1], [-3.97, 7.92, 7.53], [-3.96, 9.9, 8.31], [-1.98, 7.93, 10.06], [-3.96, 7.93, 11.3], [-5.95, 5.95, 11.32], [-3.96, 9.91, 12.58], [-1.98, 7.93, 14.17], [-3.96, 7.93, 15.52], [-5.95, 5.95, 15.52], [-3.96, 9.91, 16.87], [-1.98, 7.93, 18.49], [-3.96, 7.93, 19.75], [-5.95, 5.95, 19.75], [-3.96, 9.91, 21.02], [-1.98, 7.93, 22.64], [-3.96, 7.93, 23.99], [-5.95, 5.95, 23.99], [-3.96, 9.91, 25.33], [-1.99, 7.92, 26.91], [-3.95, 7.94, 28.21], [-5.94, 5.95, 28.18], [-3.95, 9.96, 29.41], [-2.27, 7.91, 31.88], [-2.16, 10.01, 32.31], [-7.94, 15.85, 7.53], [0.0, 1.97, 8.31], [-9.91, 11.89, 10.06], [-11.89, 11.89, 11.3], [-9.91, 13.88, 11.32], [0.0, 1.98, 12.58], [-9.91, 11.89, 14.17], [0.0, 0.0, 15.52], [1.98, 1.98, 15.52], [0.0, 1.98, 16.87], [-9.91, 11.89, 18.49], [0.0, 0.0, 19.75], [1.98, 1.98, 19.75], [0.0, 1.98, 21.02], [-9.91, 11.89, 22.64], [0.0, 0.0, 23.99], [1.98, 1.98, 23.99], [0.0, 1.98, 25.33], [-9.91, 11.91, 26.99], [-11.89, 11.88, 28.23], [-9.92, 13.86, 28.29], [-0.05, 1.96, 29.52], [-9.93, 11.87, 31.56], [1.63, 2.04, 32.24], [-0.01, 3.95, 7.53], [0.0, 5.94, 8.31], [1.98, 3.97, 10.06], [0.0, 3.96, 11.3], [-1.98, 1.98, 11.32], [0.0, 5.95, 12.58], [1.98, 3.96, 14.17], [0.0, 3.96, 15.52], [-1.98, 1.98, 15.52], [0.0, 5.95, 16.87], [1.98, 3.96, 18.49], [0.0, 3.96, 19.75], [-1.98, 1.98, 19.75], [0.0, 5.95, 21.02], [1.98, 3.96, 22.64], [0.0, 3.96, 23.99], [-1.98, 1.98, 23.99], [0.0, 5.95, 25.33], [1.97, 3.93, 26.97], [-0.04, 3.93, 28.2], [1.95, 5.92, 28.2], [-0.01, 5.89, 29.46], [1.98, 3.92, 30.99], [2.35, 5.34, 32.54], [-0.7, 2.75, 52.65], [1.78, 4.56, 52.96], [1.4, 2.5, 52.45], [1.9, 5.98, 52.19], [0.6, 6.92, 52.2], [-2.24, 5.53, 50.84], [-0.34, 8.21, 50.71], [-11.1, 12.68, 50.75], [2.15, 5.56, 50.58], [2.86, 2.97, 50.49], [3.27, 4.51, 50.06], [-1.81, 5.48, 49.3], [-1.34, 6.97, 48.81], [-0.75, 4.36, 48.81], [-3.26, 5.13, 48.56], [-9.9, 13.5, 48.55], [-0.42, 0.68, 48.48], [1.15, 3.31, 47.33], [-0.25, 4.08, 47.28], [-0.1, 7.81, 46.64], [0.14, 5.44, 46.48], [-1.37, 3.24, 46.43], [-8.49, 13.97, 46.33], [-10.67, 12.45, 46.3], [2.8, 4.77, 46.13], [-9.32, 12.85, 45.48], [-2.65, 5.47, 45.42], [-0.06, 7.05, 44.32], [-0.94, 4.65, 44.21], [1.53, 4.02, 44.11], [-9.58, 13.35, 43.96], [-0.26, 2.11, 43.83], [1.25, 2.55, 43.41], [0.1, 7.33, 42.75], [-2.35, 3.81, 42.33], [-0.95, 8.42, 42.19], [-0.18, 5.85, 42.05], [2.29, 5.24, 41.95], [1.42, 2.84, 41.83], [0.04, 0.45, 40.75], [-1.21, 8.93, 40.67], [-1.44, 5.11, 40.02], [-3.83, 5.36, 39.85], [-2.05, 7.82, 39.82], [-1.23, 2.68, 39.73], [1.23, 4.44, 39.68], [1.46, 2.07, 39.52], [1.61, 5.81, 38.87], [0.2, 6.59, 38.85], [-2.14, 5.18, 37.68], [-0.57, 8.3, 37.6], [0.61, 0.8, 37.59], [2.06, 5.55, 37.32], [2.65, 2.94, 37.3], [3.13, 4.43, 36.82], [-1.77, 5.33, 36.12], [-1.34, 6.86, 35.7], [-0.63, 4.26, 35.67], [-3.23, 5.1, 35.36], [-10.13, 13.43, 35.48], [-0.37, 0.46, 35.28], [0.99, 3.01, 33.93], [-0.41, 3.8, 34.09], [0.09, 7.42, 33.68], [-0.46, 5.21, 33.28], [-1.65, 2.8, 33.78], [-6.64, 8.69, 52.65], [-4.17, 10.51, 52.96], [-4.55, 8.45, 52.45], [-4.04, 11.93, 52.19], [-5.34, 12.86, 52.2], [-8.19, 11.48, 50.84], [-6.29, 14.16, 50.71], [-5.15, 6.73, 50.75], [-3.8, 11.51, 50.58], [-3.08, 8.92, 50.49], [-2.68, 10.46, 50.06], [-7.76, 11.43, 49.3], [-7.28, 12.92, 48.81], [-6.69, 10.31, 48.81], [-9.21, 11.08, 48.56], [-3.95, 7.55, 48.55], [-6.37, 6.63, 48.48], [-4.8, 9.26, 47.33], [-6.2, 10.02, 47.28], [-6.05, 13.76, 46.64], [-5.81, 11.39, 46.48], [-7.32, 9.19, 46.43], [-2.54, 8.02, 46.33], [-4.73, 6.5, 46.3], [-3.15, 10.72, 46.13], [-3.37, 6.9, 45.48], [-8.59, 11.42, 45.42], [-6.01, 13.0, 44.32], [-6.88, 10.59, 44.21], [-4.41, 9.97, 44.11], [-3.63, 7.41, 43.96], [-6.21, 8.06, 43.83], [-4.7, 8.5, 43.41], [-5.84, 13.28, 42.75], [-8.29, 9.75, 42.33], [-6.9, 14.37, 42.19], [-6.13, 11.8, 42.05], [-3.66, 11.18, 41.95], [-4.53, 8.78, 41.83], [-5.9, 6.39, 40.75], [-7.16, 14.88, 40.67], [-7.39, 11.06, 40.02], [-9.78, 11.31, 39.85], [-8.0, 13.76, 39.82], [-7.18, 8.62, 39.73], [-4.72, 10.39, 39.68], [-4.49, 8.02, 39.52], [-4.3, 11.73, 38.84], [-5.71, 12.49, 38.74], [-8.28, 11.38, 37.8], [-6.66, 14.22, 37.65], [-5.15, 6.78, 37.46], [-3.74, 11.44, 37.33], [-3.09, 8.89, 37.11], [-2.64, 10.42, 36.71], [-7.94, 11.34, 36.24], [-7.55, 12.86, 35.73], [-6.84, 10.17, 35.98], [-9.4, 11.0, 35.52], [-4.03, 7.63, 35.24], [-6.17, 6.52, 35.16], [-5.23, 9.18, 34.09], [-6.7, 9.8, 34.38], [-6.17, 13.38, 33.67], [-6.88, 11.2, 33.61], [-7.95, 8.82, 33.97]], "largest_force_eV_per_A": 0.04}, "notes_on_the_results": {"warnings": ["LaCuOS's bare levels, and so the dipole, are those of its partly filled plane, and may be far from a real surface's. So may the line-up, where the crystals hardly bond.", "The joined cell has rearranged, moving an atom of Cu in LaCuOS by 2.9 Å, and another search could end elsewhere.", "Alone, the slab of LaCuOS has rearranged, moving an atom of Cu by 3.0 Å, much as in the joined cell. Its bare levels are that slab's, and the work is measured against it."]}, "run_times": ["structure search with the learned potential PET-MAD and D3 (276 atoms): 1,027 s on 16 vCPUs (AMD EPYC).", "r²SCAN+rVV10 potentials and edges of a bulk crystal in our DFT code, 2 runs (8 to 44 atoms): 4 to 11 s each on 16 vCPUs (AMD EPYC).", "HSE06 band edges of a bulk crystal in our DFT code (8 atoms): 9 s on 16 vCPUs (AMD EPYC).", "HSE06 band edges of a bulk crystal in our DFT code (44 atoms): 19 s on 60 vCPUs (AMD EPYC).", "r²SCAN+rVV10 relaxation of a slab in our DFT code, 2 runs (276 atoms): 2,062 to 2,334 s each on 60 vCPUs (Intel Xeon).", "r²SCAN+rVV10 single point of a slab in our DFT code, 2 runs (276 atoms): 384 to 761 s each on 60 vCPUs (AMD EPYC, Intel Xeon).", "r²SCAN+rVV10 relaxation of a slab in our DFT code, 3 runs (132 to 144 atoms): 208 to 372 s each on 16 vCPUs (AMD EPYC).", "r²SCAN+rVV10 single point of a slab in our DFT code, 3 runs (132 to 144 atoms): 128 to 171 s each on 16 vCPUs (AMD EPYC, Intel Xeon)."]}